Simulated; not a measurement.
{"series": "Pairs of P on a site of Si with a defect on a site of O in zircon-type ZrSiO4, at the charge 0", "what_changes": "the partner", "about": "These values are gathered from the members' own records, and the series may have further members that aren't given here. A pair of members is compared in the methods that have both. The methods disagree on it if two put it in opposite orders, each by more than any stated margin, and it's otherwise too close to tell if one is within that margin. Signs are counted likewise. A percentage is null where the mean size is within the margin. Agreement between methods doesn't show that they're right.", "quantities": [{"quantity": "the relaxation volume, in Å³", "methods_and_checks": ["Plane-wave PAW DFT, from supercells' stresses, with each method on its own lattice. Against measurements, and as a share of their mean size, HSE06 missed the volumes of 12 dopants in Si, Ge, GaAs and diamond by 20% on average, the pressure shifts of 16 levels in Si, Ge, GaAs and InP by 19%, and the traceless dipoles of 6 defects in Si and diamond by 26%, with every clear sign right. Most of those levels' shifts are largely the band's own. No other host was checked, and so no oxide or nitride."], "members": [{"member": "F on a site of O", "HSE06": 2.3, "DD-r²SCAN": 2.1, "r²SCAN": 2.2}, {"member": "N on a site of O", "HSE06": -0.4, "DD-r²SCAN": -0.4, "r²SCAN": -0.4}, {"member": "a vacancy of O", "HSE06": -0.7, "DD-r²SCAN": -0.8, "r²SCAN": -0.8}], "agreement": {"margin": 0.7, "all methods": {"on_each_member's_sign": {"agree": 1, "disagree": 0, "too_close_to_tell": 2}, "on_each_pair's_order": {"agree": 2, "disagree": 0, "too_close_to_tell": 1}}, "DD-r²SCAN against HSE06": {"on_each_member's_sign": {"agree": 1, "disagree": 0, "too_close_to_tell": 2}, "on_each_pair's_order": {"agree": 2, "disagree": 0, "too_close_to_tell": 1}, "mean_difference": -0.1, "mean_absolute_difference_as_percent_of_the_mean_size": 8.8, "mean_absolute_difference_in_changes_between_members_as_percent_of_their_mean_size": 6.7}, "r²SCAN against HSE06": {"on_each_member's_sign": {"agree": 1, "disagree": 0, "too_close_to_tell": 2}, "on_each_pair's_order": {"agree": 2, "disagree": 0, "too_close_to_tell": 1}, "mean_difference": -0.0667, "mean_absolute_difference_as_percent_of_the_mean_size": 5.9, "mean_absolute_difference_in_changes_between_members_as_percent_of_their_mean_size": 3.3}}}]}